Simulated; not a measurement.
{"material": "Pnma SrNbO₃(010) on Fd-3m Co₃O₄(100)", "family": "metals on semiconductors and insulators", "design": {"substrate": "Co3O4", "film": "SrNbO3", "fit": 1}, "method": "Our DFT code. r²SCAN+rVV10 with PAW at 480 eV and a dipole correction, on two stoichiometric slabs that meet at one interface, in vacuum. A metal's slab is about 12 Å thick, and another's about 18 to 22 Å, or less in the densest crystals. The learned potential PET-MAD, with D3, thins the strained film, relaxes each slab's far face, and searches the placings of a few stored endings. It moves a magnetic metal, and some other magnets, only as a whole, and those thin as a usual metal does. For up to three pairs of endings, DFT then relaxes up to 6 Å on each side of the interface, with the rest of the film rigid, and the same atoms of each slab alone. The values are those of the pair with the highest work of separation less the cost of its two cuts, which is the potential's less what the bare slabs gain in DFT. Band edges are the unstrained bulk crystals' in HSE06, plus spin–orbit shifts from r²SCAN in VASP where an element is as heavy as Cu (in a magnet, only with Se, Br, Te or I). They are lined up by the atoms' potentials in each slab's middle, and followed to the interface along any field there. Where a metal's carriers enter r²SCAN's own bands, they are read just behind the relaxed atoms. The crystals were relaxed once beforehand in VASP's r²SCAN+rVV10, and PET-MAD ranked their faces.", "check_against_measurements": {"summary": "The barriers were compared with published measurements on 249 pairs, whatever face was measured and with a pair's two barriers related by its measured gap, and were 0.45 eV off for electrons and 0.53 for holes (root mean square), with the largest misses on wide gaps. Their differences between two substrates under one metal beat predicting none, though for electrons only narrowly without the gaps of over 5 eV, but those between two metals on one substrate didn't: they were 0.44 eV off against 0.38, though 70% of those measured at 0.2 eV or more had the right sign. The works were compared with those of 62 pairs, mostly from liquid drops on ceramics or glass and then raised by 28% (the median by which the solid metals' calculated surface energies exceed their liquids' measured surface tensions), and were 0.76 J/m² too high on average, most of all on nitrides, SiC and diamond, and their differences were worse than predicting none (1.04 against 0.54 J/m²). The dipole is unchecked. Where two metals' barriers were calculated to differ by 0.65 eV or more, the measured difference was typically a third of that, so a ranking of metals is the calculation's, and may not hold in real contacts. The 25 electron barriers that were calculated at 0.6 eV or less, with 1.5 eV or more for holes, were 0.5 eV too low on average. About a fifth of the library was added after this comparison: most of its magnets, ordered alloys and semimetals, every crystal of over 24 atoms, and those with Pr, Nd or a noble gas. Eleven electron barriers with those metals, seven of them Cr's, were then 0.77 eV off, or 0.43 without Cr on BN, which was 2.2 eV too low. Three more were stopped unfinished.", "properties": {"electron barrier": {"bar": "missed, with an error in a change of substrate of 0.63 eV, against a bar of 0.40 and 1.31 for predicting no change", "least_change_taken_as_resolved": "0.65 eV"}, "hole barrier": {"bar": "missed, with an error in a change of substrate of 0.80 eV, against a bar of 0.40 and 1.71 for predicting no change", "least_change_taken_as_resolved": "0.8 eV"}}, "failed": {"a barrier's change between two metals on one substrate": "an error of 0.44 eV, against a bar of 0.40 and 0.38 for predicting no change", "work of separation": "an error in a change of 1.04 J/m², against a bar of 0.45 and 0.54 for predicting no change"}}, "known_limit": "Against measurements of liquid metals on crystals with a gap, this method's works of separation did worse than predicting no change. They are those of ideal, clean faces, and can be many times the measured ones, above all on diamond, SiC and nitrides. Our DFT code often warns that a k-mesh, which is shifted off Γ, lacks the crystal's symmetry. For 107 bulk crystals with that warning, the HSE06 gaps were within 0.1 eV of VASP's. Its effect on the slabs is untested.", "no_result": "The electrons did not reach self-consistency.", "run_times": ["structure search with the learned potential PET-MAD and D3 (107 atoms): 310 s on 16 vCPUs (AMD EPYC).", "r²SCAN+rVV10 potentials and edges of a bulk crystal in our DFT code (14 atoms): 15 s on 16 vCPUs (AMD EPYC).", "HSE06 band edges of a bulk crystal in our DFT code (14 atoms): 31 s on 16 vCPUs (AMD EPYC).", "a step, with no result: 20,897 s on 16 vCPUs (Intel Xeon).", "r²SCAN+rVV10 relaxation of a slab in our DFT code, 4 runs (77 to 107 atoms): 1,354 to 4,358 s each on 16 vCPUs (AMD EPYC, Intel Xeon).", "r²SCAN+rVV10 relaxation of a slab in our DFT code, 2 runs (30 atoms): 100 to 135 s each on 16 vCPUs (AMD EPYC, Intel Xeon).", "r²SCAN+rVV10 single point of a slab in our DFT code, 2 runs (30 atoms): 81 to 137 s each on 16 vCPUs (Intel Xeon).", "r²SCAN+rVV10 single point of a slab in our DFT code (107 atoms): 779 s on 60 vCPUs (Intel Xeon).", "r²SCAN+rVV10 single point of a slab in our DFT code (77 atoms): 687 s on 16 vCPUs (Intel Xeon)."]}